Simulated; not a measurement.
{"reaction": "Co(CH2CHCH2)(CO)2 + CH3OH → CoH(CH2CHCH2)(CH3O)(CO)2", "what": "Oxidative addition in the gas: the metal inserts into the O–H bond of CH3OH.", "abbreviations": {"CH2CHCH2": "allyl"}, "about": "One reaction of two uncharged molecules in the gas. The first is a precursor for atomic layer or chemical vapour deposition, a fragment of one or the product of its earlier exchanges, and the other a co-reactant, etchant, by-product or radical that it may meet. Such reactions run where doses overlap, and are only analogues of those on a surface. The reaction was listed by rule, so the same pair may react faster in another way, and its molecules may never have been made. Each is taken as a monomer, though some, such as BH3 and many of Al's, dimerise. Formulas show which atoms are joined, and no multiple bonds.", "method": {"program": "PySCF 2.15.1, in Gaussian basis sets with density fitting. Elements beyond Kr have scalar-relativistic core potentials, and lighter ones no relativity.", "search": "The learned potential OrbMol-v2 searched each molecule's shapes, conformers and spins. It sought the path from random guesses with the bonds half made, and by drawing the free molecules together, and followed each saddle down on both sides. Isomers of one complex are taken to interconvert freely.", "structures": "The lowest few forms of each molecule and the lowest path's saddles were relaxed in ωB97X-D3(BJ), in def2-TZVP with def2-SVP on C and H. So were that path's intermediates, and the reactants' complex and the deepest one where the potential binds them by over 34 kJ/mol, in one whole spin. That functional also gave the harmonic vibrations (by finite differences), the dipoles, the Mayer bond orders and the Hirshfeld charges, whose free atoms are spherical, spin-restricted Hartree–Fock ones.", "energies": "Single points on those structures in def2-TZVPD, with no counterpoise correction. ωB97M-V is the main method, and each molecule has the spin that is lowest in it. Open shells are unrestricted, and so is a singlet saddle, pair's complex or molecule with a partly filled d shell, where ωB97X-D3(BJ) finds that lower. Those states were tested for stability only in that functional, from which the others start. The d⁰ molecules of Cr, Ru and Os were tested too, unless a doubt says otherwise, but are taken as open shells only where all four functionals prefer that by 8 kJ/mol or more, since exact exchange favours it. Other singlet molecules are restricted and untested. r²SCAN has no exact exchange, and usually puts barriers too low. Spin–orbit coupling is left out, but for the levels of free O, OH and halogen atoms, which are from separate first-order PBE0 runs in our DFT code.", "CCSD(T)": "On restricted Hartree–Fock orbitals with a frozen core, in def2-TZVPP, plus MP2's change on going to def2-QZVPP. It isn't extrapolated to a complete basis. Transition metals' outer s and p shells, and the d shells of Ga to Br and In to I, are correlated in these valence bases with no counterpoise correction, which overbinds their saddles and complexes (by up to 26 kJ/mol, or 39%, in a few tests in MP2).", "thermal_terms": "Ideal gases at 1 bar, of rigid rotors with unscaled harmonic vibrations, each in one conformer. The entropy of modes under about 100 cm⁻¹ is damped by Grimme's formula. All the methods share these terms.", "rates": "Transition-state theory from the free reactants over each saddle, with Eckart's tunnelling. That is in series with their meeting, as hard spheres 5 Å across, and with the products' parting, by detailed balance with such a meeting (or for a single product, with its falling apart at kT/h). They're forward rates, in the limit of high pressure, with any complex in a steady state. An error of 10 kJ/mol changes one eightfold at 300 °C. The shared entropies' error can be tenfold too, and isn't in the spread."}, "known_errors": ["Against measurements on small molecules, ωB97M-V missed three of our five marks. Its reaction enthalpies are off by 7 kJ/mol on average (8%) in 27 cases with no transition metal, which passed, and by 20 (24%) in 14 with one, which missed. Its 16 rates of abstraction are off threefold on average, which passed. Its 12 other rates are off twentyfold, and their changes between like cases by 106%, which missed. The worst are its only two of transition metals: Ti(NMe2)4 with NH3 is ten million times too slow, for no known reason, and Fe(CO)4 with H2, which changes spin, 20,000 times too fast. Its 20 activation energies are off by 7 kJ/mol (42%), which missed. In that order CCSD(T), which lacks that Ti case, is off by 6%, 16%, elevenfold, eightfold and 21%. Four more cases have no calculated rate. Nearly all the rates are of silanes and germanes, and none is of Mo, W, Ru, Rh or Ir, nor of an exchange between centres, a silylation, an addition to an oxo or a transfer of O.", "In 47 random cases with a rate, most of them small, a separate search from other random starts gave one over ten times higher in 1 (2%), by 300,000 times, and over ten times lower in 2.", "DFT refines only the potential's lowest saddle for a stage, unless that fails. "], "molecules": {"Co(CH2CHCH2)(CO)2": {"spin": "singlet", "charges_e": ["Co -0.01"], "dipole_D": 2.02, "symmetry_number": 1}, "CH3OH": {"spin": "singlet", "reacting_bonds": ["O–H 0.96 Å, order 0.98"], "charges_e": ["O -0.26"], "dipole_D": 1.78, "symmetry_number": 1}, "CoH(CH2CHCH2)(CH3O)(CO)2": {"spin": "singlet", "reacting_bonds": ["Co–O 1.95 Å, order 0.70", "Co–H 1.47 Å, order 0.81"], "charges_e": ["Co +0.07"], "dipole_D": 2.72, "symmetry_number": 1}}, "the_parted_bond_in_the_product": "O–H 3.42 Å, order 0.03", "reaction_enthalpy_at_298_K_kJ_mol": {"ωB97M-V": 55.3, "PW6B95-D3(BJ)": 72.4, "PBE0-D3(BJ)": 73.3, "r²SCAN-D4": 46.3, "CCSD(T)": 50.7, "range": "27.0 kJ/mol, 45% of their mean size", "signs": "agree"}, "of_which_zero_point_kJ_mol": 0.3, "reaction_entropy_at_298_K_J_mol_K": -174.0, "ωB97M-V_reaction_free_energy_at_1_bar_kJ_mol": {"100 °C": 120.5, "200 °C": 138.2, "300 °C": 155.7, "400 °C": 173.1}, "paths": [{"whole_spin": "singlet", "tries": 264, "path": "The lowest found. A lower one may exist.", "stages": [{"saddle_between": "the reactants' complex and the product, by descents on the potential, whose saddle is like this one", "imaginary_mode_cm-1": "946i", "enthalpy_over_the_free_reactants_at_298_K_kJ_mol": {"ωB97M-V": 128.0, "PW6B95-D3(BJ)": 139.4, "PBE0-D3(BJ)": 134.1, "r²SCAN-D4": 96.1, "CCSD(T)": 106.9, "range": "43.3 kJ/mol, 36% of their mean size", "signs": "agree"}, "of_which_zero_point_kJ_mol": -4.7, "entropy_at_298_K_J_mol_K": -176.8, "parting": ["O–H 1.58 Å, order 0.22"], "forming": ["Co–O 1.98 Å, order 0.60", "Co–H 1.45 Å, order 0.63"], "charge_on_the_first_reactants_atoms_e": 0.18, "structure_Å": "Co 0.00 0.00 0.00; C -1.40 -0.45 -1.39; H -1.22 0.35 -2.12; H -1.52 -1.45 -1.81; C -2.06 -0.15 -0.16; H -2.52 -0.96 0.40; C -1.81 1.06 0.50; H -2.18 1.20 1.52; H -1.54 1.95 -0.08; C 0.34 -1.71 0.26; O 0.58 -2.82 0.36; C 0.85 0.61 1.47; O 1.37 0.98 2.41; C 1.35 2.46 -0.75; H 0.89 3.02 0.10; H 2.33 2.09 -0.41; H 1.54 3.19 -1.56; O 0.51 1.45 -1.24; H 1.10 0.01 -0.94"}]}], "rates": {"°C": [100, 200, 300, 400], "log10_rate_constant_cm3_per_molecule_and_s": {"ωB97M-V": [-33.3, -29.4, -26.8, -25.0], "PW6B95-D3(BJ)": [-34.9, -30.7, -27.9, -25.9], "PBE0-D3(BJ)": [-34.1, -30.1, -27.4, -25.4], "r²SCAN-D4": [-28.8, -25.9, -23.9, -22.5], "CCSD(T)": [-30.3, -27.1, -24.9, -23.3], "range": [6.1, 4.8, 4.0, 3.4]}, "ωB97M-V_log10_chance_per_collision": [-23.9, -20.1, -17.6, -15.7], "ωB97M-V_limited_at_300_°C_by": "a saddle", "ωB97M-V_tunnelling_factor_at_the_highest_saddle": [1.9, 1.5, 1.3, 1.2]}, "doubts": ["A single product has to lose its energy in collisions, so at a reactor's low pressure the rate can be far lower, or the product may fall apart in another way.", "Some of these results are doubtful; see the notes after them."], "notes_on_the_results": {"doubts": ["CCSD(T) is unsure for Co(CH2CHCH2)(CO)2, whose T1 diagnostic is 0.052.", "CCSD(T) is unsure for CoH(CH2CHCH2)(CH3O)(CO)2, whose T1 diagnostic is 0.049.", "In ωB97X-D3(BJ) CoH(CH2CHCH2)(CH3O)(CO)2 has a triplet form at least 113 kJ/mol lower, in which a new C–H bond has formed and a ligand has left the Co, so it may not last.", "CCSD(T) is unsure for the singlet saddle, whose T1 diagnostic is 0.053.", "The product's values are for its lowest isomer, whose new ligands are 174° apart. The path may end in a higher isomer that has them side by side, and no way between the two was sought."]}, "run_times": ["search over shapes, conformers and spins, with the learned potential OrbMol-v2, 3 runs (6 to 19 atoms): 12 to 142 s each on 4 vCPUs (AMD EPYC).", "ωB97X-D3(BJ) relaxations and vibrations, and single points in four functionals, in PySCF, 2 runs (13 to 19 atoms): 1,079 to 3,394 s each on 8 vCPUs (AMD EPYC, Intel Xeon).", "ωB97X-D3(BJ) relaxations and vibrations, and single points in four functionals, in PySCF (6 atoms): 31 s on 4 vCPUs (AMD EPYC).", "search for a reaction's path, with the learned potential OrbMol-v2, 3 runs (19 atoms): 602 to 857 s each on 16 vCPUs (AMD EPYC).", "ωB97X-D3(BJ) saddle search and vibrations, and single points in four functionals, in PySCF (19 atoms): 1,462 s on 8 vCPUs (AMD EPYC).", "CCSD(T) in a triple-zeta basis, and MP2 in that and a quadruple-zeta one, in PySCF, 2 runs (19 atoms): 5,383 to 11,193 s each on 32 vCPUs (AMD EPYC).", "CCSD(T) in a triple-zeta basis, and MP2 in that and a quadruple-zeta one, in PySCF (13 atoms): 3,425 s on 16 vCPUs (AMD EPYC).", "CCSD(T) in a triple-zeta basis, and MP2 in that and a quadruple-zeta one, in PySCF (6 atoms): 21 s on 4 vCPUs (AMD EPYC)."]}